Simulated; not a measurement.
{"material": "amorphous Ge₂₃Ga₁₄S₆₃", "family": "chalcogenide glasses", "design": {"Ge": 23, "As": 0, "Sb": 0, "Si": 0, "Ga": 14, "chalcogens": {"S": 100}}, "nominal_atomic_percent": {"Ge": 23, "Ga": 14, "S": 63.0}, "method": "One small cell of this glass, which a learned potential quenched from the melt. r²SCAN-D3 in the DFT code relaxed the atoms without spin, in a cell whose volume the potential had set, and HSE06 was run on the result. A gap lies between a cell's highest filled and lowest empty levels at Γ. The gap without tail states leaves about four orbitals per hundred atoms out of each band. The formation energy is from the elements' crystals, with no correction. The quench is many orders of magnitude faster than any real melt's, and the glass has no hydrogen or pores, so a deposited film may be denser or lighter. This composition may crystallise or unmix when it is really melted. In tests r²SCAN-D3 lowered the potential's resting cells by 20 to 75 meV/atom, so the potential's structures are approximate.", "check_against_measurements": "None of these values has been checked against measurements.", "atoms_in_the_cell": {"Ga": 12, "Ge": 18, "S": 51}, "shows_crystalline_order": false, "formation_energy_ev_per_atom": -0.428, "r2scan_gap_ev": 1.417, "r2scan_gap_without_tail_states_ev": 2.32, "hse06_gap_ev": 2.072, "hse06_gap_without_tail_states_ev": 3.0, "relaxation": {"converged": true, "steps": 14, "energy_change_ev": -2.503, "largest_force_left_ev_per_angstrom": 0.05}, "structure_from_the_learned_potential": {"cubic_cell_side_angstrom": 12.799, "positions_angstrom": {"Ga": [[8.835, 10.823, 6.753], [11.825, 0.1, 5.896], [2.92, 11.227, 6.211], [3.231, 8.851, 9.695], [0.941, 0.781, 0.765], [1.058, 10.183, 12.676], [11.065, 5.691, 7.585], [11.291, 2.475, 2.664], [2.078, 5.49, 3.556], [4.844, 6.433, 4.024], [3.3, 12.43, 10.088], [8.777, 1.055, 3.528]], "Ge": [[10.644, 3.708, 9.908], [6.096, 2.919, 4.324], [1.495, 2.988, 10.501], [11.639, 7.497, 1.358], [3.243, 11.599, 2.527], [8.69, 6.582, 12.66], [7.629, 7.34, 2.463], [2.728, 6.867, 0.736], [12.61, 10.28, 3.522], [0.692, 6.543, 10.687], [4.658, 4.021, 9.196], [5.019, 1.102, 7.144], [12.764, 3.637, 5.466], [5.87, 6.465, 10.442], [5.858, 10.775, 8.282], [10.135, 8.099, 5.072], [6.293, 0.493, 1.479], [9.492, 1.435, 12.559]], "S": [[12.317, 8.203, 4.604], [6.269, 5.005, 5.033], [2.579, 1.334, 11.625], [0.744, 6.103, 1.846], [7.398, 12.168, 3.008], [10.978, 3.996, 4.271], [12.415, 11.827, 0.332], [2.074, 9.713, 1.96], [0.059, 1.888, 6.809], [5.358, 5.967, 8.315], [5.445, 11.755, 10.23], [6.509, 12.263, 6.71], [8.112, 6.738, 10.505], [5.942, 8.345, 3.404], [9.045, 9.987, 4.663], [1.68, 3.38, 4.122], [1.936, 10.611, 10.495], [3.933, 5.332, 2.094], [4.294, 11.167, 4.421], [1.603, 4.834, 11.825], [4.298, 1.979, 5.266], [11.428, 5.907, 9.947], [0.275, 5.49, 6.649], [6.099, 2.405, 8.574], [8.962, 3.376, 11.302], [2.021, 0.592, 2.767], [9.876, 3.781, 7.823], [9.864, 7.538, 7.192], [9.115, 2.616, 1.819], [1.902, 7.158, 8.986], [12.239, 2.155, 10.219], [7.314, 0.613, 12.326], [4.638, 11.928, 0.813], [11.04, 0.35, 3.679], [12.683, 8.253, 12.014], [7.964, 2.213, 5.259], [7.701, 9.574, 8.302], [9.159, 6.487, 3.86], [5.144, 4.524, 11.334], [10.64, 5.632, 0.372], [7.115, 5.619, 1.114], [2.547, 3.554, 8.589], [8.592, 8.619, 0.887], [12.598, 2.712, 0.906], [0.661, 11.153, 5.615], [10.457, 12.124, 7.53], [5.669, 2.557, 2.133], [4.847, 8.275, 11.22], [3.01, 0.235, 7.78], [2.89, 6.847, 5.08], [4.086, 9.515, 7.554]]}}, "structure_relaxed_by_dft": {"cubic_cell_side_angstrom": 12.799, "positions_angstrom": {"Ga": [[9.067, 10.85, 6.943], [11.78, 0.234, 6.116], [2.634, 11.273, 6.29], [3.341, 8.764, 9.621], [0.444, 0.374, 0.652], [1.102, 10.067, 12.407], [11.176, 5.495, 7.481], [11.087, 2.536, 2.929], [2.119, 5.666, 3.518], [4.89, 6.64, 3.878], [3.382, 12.394, 10.092], [8.673, 0.97, 3.863]], "Ge": [[10.906, 3.532, 9.882], [6.006, 3.002, 4.418], [1.66, 2.93, 10.514], [11.521, 7.647, 1.35], [3.091, 11.555, 2.38], [8.661, 6.753, 12.547], [7.649, 7.65, 2.291], [2.704, 6.903, 0.583], [12.281, 10.183, 4.084], [0.747, 6.42, 10.718], [4.749, 4.035, 9.256], [4.979, 1.211, 7.251], [0.199, 3.654, 5.407], [5.982, 6.484, 10.287], [5.817, 10.85, 8.21], [10.275, 7.882, 5.082], [6.369, 0.341, 1.736], [9.346, 1.947, 0.248]], "S": [[12.431, 7.956, 4.677], [6.455, 5.138, 4.571], [2.654, 1.227, 11.623], [0.775, 6.385, 1.783], [7.499, 12.003, 3.219], [11.112, 4.162, 4.389], [12.209, 11.529, 12.501], [2.165, 9.655, 1.583], [0.388, 1.844, 6.644], [5.521, 5.839, 8.194], [5.536, 11.743, 10.213], [6.28, 12.32, 6.62], [8.218, 6.587, 10.381], [6.05, 8.557, 3.44], [9.767, 10.094, 4.888], [1.699, 3.497, 3.816], [2.04, 10.529, 10.339], [3.923, 5.536, 2.004], [3.932, 11.285, 4.419], [1.376, 4.633, 11.993], [4.174, 2.438, 5.631], [11.531, 5.743, 9.86], [0.462, 5.397, 6.715], [5.979, 2.202, 8.956], [9.103, 3.092, 11.164], [1.714, 0.495, 2.452], [9.973, 3.606, 7.915], [9.744, 7.194, 7.083], [8.869, 2.816, 2.251], [2.037, 7.01, 9.058], [12.467, 1.978, 10.157], [7.749, 0.45, 12.667], [4.798, 11.762, 0.914], [10.926, 0.429, 3.917], [12.67, 8.173, 11.853], [7.803, 2.221, 5.475], [7.631, 9.571, 8.091], [9.379, 6.716, 3.413], [5.132, 4.68, 11.345], [10.582, 5.795, 0.264], [7.054, 5.892, 1.017], [2.642, 3.568, 8.645], [8.562, 8.845, 0.606], [11.739, 2.155, 0.744], [0.342, 11.036, 6.272], [10.078, 12.668, 7.566], [5.468, 2.308, 2.304], [5.165, 8.435, 10.904], [2.976, 0.245, 7.869], [3.011, 7.025, 5.025], [4.018, 9.581, 7.487]]}}, "run_times": ["a learned potential's quench at 0.5 K/ps in LAMMPS, 4 melts to a run, 4 runs (400 atoms): 6,430 to 8,689 s each on 4 vCPUs (AMD EPYC).", "a learned potential's quench of 6 small cells in LAMMPS (83 atoms): 437 s on 4 vCPUs (AMD EPYC).", "r²SCAN-D3 relaxation, 6 runs (77 to 83 atoms): 106 to 295 s each on 16 vCPUs (Intel Xeon).", "r²SCAN-D3 single point, 6 runs (77 to 83 atoms): 9 to 19 s each on 16 vCPUs (Intel Xeon).", "HSE06 single point, 6 runs (77 to 83 atoms): 16 to 39 s each on 16 vCPUs (Intel Xeon)."]}